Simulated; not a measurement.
{"material": "P6₃/mmc SrIn₂P₂(0001) on P-3m1 Ge₂Sb₂Te₅(0001)", "family": "junctions of semiconductors and insulators", "design": {"substrate": "Ge2Sb2Te5", "film": "SrIn2P2", "fit": 1}, "method": "One abrupt interface between two stoichiometric slabs in vacuum, at 0 K, with the film strained to the substrate. Indices are on the axes of each space group's standard setting. Each crystal was relaxed beforehand in r²SCAN+rVV10 in VASP. The learned potential PET-MAD ranked its faces and endings, and with D3 chose the arrangement, and but for magnetic metals and some other magnets set the film's thinning and inner displacements and each slab's far face, which DFT holds as they are. r²SCAN+rVV10 in our DFT code (PAW, 480 eV, dipole correction) relaxed up to 6 Å on each side of the interface, and the same atoms of each slab alone, for up to three pairs of endings. The values are those of the pair with the highest work of separation less the cost of its two cuts, which is the potential's less what the bare slabs gain in DFT. Band edges are those of the unstrained bulk crystals in HSE06, plus any spin–orbit shift from r²SCAN in VASP, lined up by the atoms' potentials in each slab's middle, and followed to the interface along any field there.", "check_against_measurements": {"summary": "The valence offsets were compared with published measurements on 103 pairs, whatever face was measured, and the conduction offsets on 40, many of them derived from measured gaps. They were 0.91 and 0.93 eV off (root mean square). Half of the valence offsets were within 0.38 eV, but 19 missed by over 1 eV, and the worst by 3.9 eV. Sorted afterwards, those with a face that is said to be made neutral by a partly filled plane, or with a warning of a field, did no better than predicting no change, and those with a gap of over 6 eV were about 1.2 eV off. The work and the dipole are unchecked. About a fifth of the library was added after this comparison: most of its magnets, ordered alloys and semimetals, every crystal of over 24 atoms, and those with Pr, Nd or a noble gas.", "properties": {"valence offset": {"bar": "missed, with a mean error in a change of 0.92 eV, against a bar of 0.35 and 1.76 for predicting no change", "least_change_taken_as_resolved": "0.95 eV"}, "conduction offset": {"bar": "missed, with a mean error in a change of 0.70 eV, against a bar of 0.35 and 1.42 for predicting no change", "least_change_taken_as_resolved": "0.95 eV"}}}, "warnings": ["Spin–orbit coupling may close or invert Ge₂Sb₂Te₅'s gap, which these edges don't allow for, so they may be out by a few tenths of an eV.", "Ge₂Sb₂Te₅ is a small ordered cell, which stands for a crystal whose mixed atoms are usually disordered. Its gap and band edges may differ from a random one's by a few tenths of an eV.", "Nothing tests how far the two crystals would react in time, or whether this interface could be grown. Other faces, endings or oxygen contents can give very different values."], "caution": "Some of these results are doubtful; see the notes after them.", "substrate": {"formula": "Ge2Sb2Te5", "space_group": "P-3m1", "lattice_lengths_A": [4.243, 4.243, 17.33], "face": "(0001)", "cells_in_the_ending": 1, "outer_planes_before_relaxing": "Te, Sb at 1.7 Å", "on_the_relaxed_bare_face": "each element's outermost atom lies at a depth of 0.0 Å for Te, 1.7 Å for Sb and 5.4 Å for Ge", "hse06_gap_eV": 0.33, "r2scan_rvv10_gap_without_spin_orbit_coupling_eV": 0.37, "spin_orbit_coupling_included": true, "bare_ionisation_energy_eV": 4.68, "bare_electron_affinity_eV": 4.35}, "film": {"formula": "SrIn2P2", "space_group": "P6_3/mmc", "lattice_lengths_A": [4.108, 4.108, 17.88], "face": "(0001)", "cells_in_the_ending": 1, "outer_planes_before_relaxing": "In, P at 1.1 Å", "on_the_relaxed_bare_face": "each element's outermost atom lies at a depth of 0.0 Å for In, 1.1 Å for P and 3.0 Å for Sr", "note": "The lattice lengths are the unstrained crystal's, and the bare levels the strained film's.", "hse06_gap_eV": 1.0, "r2scan_rvv10_gap_without_spin_orbit_coupling_eV": 0.78, "spin_orbit_coupling_included": true, "bare_ionisation_energy_eV": 4.66, "bare_electron_affinity_eV": 3.65}, "fit": "1 cell of SrIn₂P₂(0001) on 1 of Ge₂Sb₂Te₅(0001), with [2-1-10] along [11-20], in 15.6 Å² and 33 atoms; the film is strained by +3.3% and +3.3% in the plane and −2.1% along its normal", "values": {"valence_offset_eV": -0.0, "conduction_offset_eV": 0.67, "work_of_separation_J_per_m2": 1.01, "shortest_distance_across_A": 3.28, "interface_dipole_eV": -0.02, "alignment": "between types I and II, as the two valence edges are nearly level"}, "standard_errors": {}, "definitions": {"valence_offset_eV": "The film's valence edge less the substrate's.", "conduction_offset_eV": "The film's conduction edge less the substrate's.", "work_of_separation_J_per_m2": "The energy to part the interface into two relaxed slabs, with the film still strained.", "shortest_distance_across_A": "The shortest distance between an atom of the substrate and one of the film.", "interface_dipole_eV": "How far joining raises the film's levels against the substrate's, from where a common vacuum level puts them."}, "search": ["the learned potential PET-MAD, with D3's dispersion, relaxed 32 placings, and has a work of separation of 1.08 J/m² for this one", "Ge₂Sb₂Te₅ ends, before relaxing and in one cell of its face, in Te, Sb at 1.7 Å", "SrIn₂P₂ ends, before relaxing and in one cell of its face, in In, P at 1.1 Å"], "other_endings": [], "bonding": "shortest distance across 3.28 Å (In–Te, the film's atom first); contacts within 1.17 times their covalent radii and 0.7 Å of both atoms' shortest: none", "structure": {"cell_A": [[4.243, 0.0, 0.0], [-2.122, 3.675, 0.0], [0.0, 0.0, 71.68]], "symbols": "Te Sb Te Ge Te Ge Te Sb Te Te Sb Te Ge Te Ge Te Sb Te In P Sr P In In P Sr P In In P Sr P In", "substrate_atoms": 18, "positions_from_the_learned_potential_A": [[2.12, 1.23, 7.17], [0.01, 0.0, 8.88], [0.0, 2.45, 10.89], [2.12, 1.22, 12.55], [0.0, 0.0, 14.27], [0.0, 2.45, 15.99], [2.12, 1.22, 17.65], [0.0, 0.0, 19.68], [0.0, 2.45, 21.38], [2.12, 1.22, 24.49], [0.0, 0.0, 26.19], [0.0, 2.45, 28.22], [2.12, 1.22, 29.88], [0.0, 0.0, 31.6], [0.0, 2.45, 33.32], [2.12, 1.22, 35.03], [2.11, 3.67, 36.94], [-0.01, 2.45, 38.75], [2.1, 3.67, 64.51], [2.1, 1.22, 63.34], [-0.02, 2.45, 61.46], [2.1, 3.67, 59.53], [2.1, 1.22, 58.45], [2.1, 1.22, 55.67], [2.1, 3.67, 54.59], [-0.02, 2.44, 52.68], [2.1, 1.22, 50.78], [2.1, 3.67, 49.7], [2.1, 3.67, 46.92], [2.1, 1.22, 45.83], [-0.02, 2.44, 43.93], [2.11, 3.67, 42.02], [2.11, 1.21, 40.88]], "relaxed_positions_A": [[2.12, 1.23, 7.17], [0.01, 0.0, 8.88], [0.0, 2.45, 10.89], [2.12, 1.22, 12.55], [0.0, 0.0, 14.27], [0.0, 2.45, 15.99], [2.12, 1.22, 17.65], [0.0, 0.0, 19.68], [0.0, 2.45, 21.38], [2.12, 1.22, 24.49], [0.0, 0.0, 26.19], [0.0, 2.45, 28.22], [2.12, 1.22, 29.88], [0.0, 0.0, 31.6], [0.0, 2.45, 33.32], [2.12, 1.23, 34.98], [2.07, 3.7, 36.98], [-0.01, 2.45, 38.76], [2.12, 3.66, 64.59], [2.12, 1.22, 63.42], [0.0, 2.44, 61.53], [2.12, 3.66, 59.61], [2.12, 1.21, 58.52], [2.12, 1.21, 55.74], [2.12, 3.66, 54.66], [-0.0, 2.44, 52.76], [2.12, 1.21, 50.86], [2.12, 3.66, 49.77], [2.12, 3.67, 46.99], [2.12, 1.22, 45.91], [-0.01, 2.44, 44.0], [2.11, 3.67, 42.09], [2.1, 1.23, 40.96]], "largest_force_eV_per_A": 0.072}, "notes_on_the_results": {"warnings": ["Alone, the slab of SrIn₂P₂ has states deep in its gap, as a face that isn't fully reconstructed does. Its bare levels, the dipole and the work may therefore be far from a real surface's, and so may the line-up where the crystals hardly bond.", "The joined cell has next to no gap in r²SCAN, so the offsets depend on how the states there are filled."]}, "run_times": ["structure search with the learned potential PET-MAD and D3 (33 atoms): 58 s on 16 vCPUs (Intel Xeon).", "r²SCAN+rVV10 potentials and edges of a bulk crystal in our DFT code, 2 runs (9 to 10 atoms): 7 to 9 s each on 16 vCPUs (AMD EPYC, Intel Xeon).", "HSE06 band edges of a bulk crystal in our DFT code, 2 runs (9 to 10 atoms): 7 to 17 s each on 16 vCPUs (AMD EPYC).", "r²SCAN+rVV10 relaxation of a slab in our DFT code, 3 runs (15 to 33 atoms): 22 to 62 s each on 16 vCPUs (AMD EPYC, Intel Xeon).", "r²SCAN+rVV10 single point of a slab in our DFT code, 3 runs (15 to 33 atoms): 14 to 35 s each on 16 vCPUs (AMD EPYC)."]}